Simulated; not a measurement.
{"series": "Adsorption of HCl on amorphous HfO₂", "what_changes": "how the surface is ended", "about": "These values are gathered from the members' own records, and the series may have further members that aren't given here. A pair of members is compared in the methods that have both. The methods disagree on it if two put it in opposite orders, each by more than any stated margin, and it's otherwise too close to tell if one is within that margin. Signs are counted likewise. A percentage is null where the mean size is within the margin. Agreement between methods doesn't show that they're right.", "quantities": [{"quantity": "adsorption energy, in eV", "methods_and_checks": ["Plane-wave PAW DFT, with one adsorbate in a periodic slab's cell. A learned potential proposed the poses, r²SCAN+rVV10 relaxed the best, and the other functionals took its lowest structure, which they relaxed again on metals and left as it was elsewhere, so another form may be lower in them. Each value is for the lowest structure found in which the adsorbate stays whole, counted from the clean slab and the free adsorbate, and is negative for binding. A member that reacted in every start, or in effect in its lowest structure, is missing. Reactions weren't searched for and no barrier was calculated, so a member with no remark on a lower product may be only metastable too. Members can also differ in their cell, as each one's coverage shows, and unlike surfaces in their slab's thickness and in how fully they're ended."], "members": [{"member": "bare amorphous HfO₂", "note": "0.8 per nm²; Cl partly bonded to the surface's Hf at 3.36 Å, hydrogen-bonded; the search also met a lower product of a reaction, at -2.73 eV in r²SCAN+rVV10; its class is unchecked against measurements; its own record has a doubt. ", "r²SCAN+rVV10": -0.43, "rev-vdW-DF2": -0.34, "RPBE-D3": -0.33, "HSE06-D3": -0.46, "ωB97M-V": -0.36}, {"member": "amorphous HfO₂ with 6.7 F per nm²", "note": "0.8 per nm²; Cl bonded to the surface's Hf at 2.69 Å, hydrogen-bonded, with 1 Hf–F bond of the slab opened; counted from a metastable form of the clean slab; the search also met a lower product of a reaction, at -1.43 eV in r²SCAN+rVV10; its class is unchecked against measurements", "r²SCAN+rVV10": -0.71, "rev-vdW-DF2": -0.58, "RPBE-D3": -0.5, "HSE06-D3": -0.7, "ωB97M-V": -0.56}, {"member": "amorphous HfO₂ with 6.7 OH per nm²", "note": "0.8 per nm²; hydrogen-bonded; the search also met a lower product of a reaction, at -1.62 eV in r²SCAN+rVV10; its class is unchecked against measurements", "r²SCAN+rVV10": -0.58, "rev-vdW-DF2": -0.53, "RPBE-D3": -0.58, "HSE06-D3": -0.59, "ωB97M-V": -0.43}], "agreement": {"margin": 0.05, "all methods": {"on_each_member's_sign": {"agree": 3, "disagree": 0}, "on_each_pair's_order": {"agree": 2, "disagree": 1}}, "rev-vdW-DF2 against r²SCAN+rVV10": {"on_each_member's_sign": {"agree": 3, "disagree": 0}, "on_each_pair's_order": {"agree": 2, "disagree": 0, "too_close_to_tell": 1}, "mean_difference": 0.09, "mean_absolute_difference_as_percent_of_the_mean_size": 15.7, "mean_absolute_difference_in_changes_between_members_as_percent_of_their_mean_size": 28.6}, "RPBE-D3 against r²SCAN+rVV10": {"on_each_member's_sign": {"agree": 3, "disagree": 0}, "on_each_pair's_order": {"agree": 2, "disagree": 1}, "mean_difference": 0.103, "mean_absolute_difference_as_percent_of_the_mean_size": 18.0, "mean_absolute_difference_in_changes_between_members_as_percent_of_their_mean_size": 75.0}, "HSE06-D3 against r²SCAN+rVV10": {"on_each_member's_sign": {"agree": 3, "disagree": 0}, "on_each_pair's_order": {"agree": 3, "disagree": 0}, "mean_difference": -0.01, "mean_absolute_difference_as_percent_of_the_mean_size": 2.9, "mean_absolute_difference_in_changes_between_members_as_percent_of_their_mean_size": 14.3}, "ωB97M-V against r²SCAN+rVV10": {"on_each_member's_sign": {"agree": 3, "disagree": 0}, "on_each_pair's_order": {"agree": 3, "disagree": 0}, "mean_difference": 0.123, "mean_absolute_difference_as_percent_of_the_mean_size": 21.5, "mean_absolute_difference_in_changes_between_members_as_percent_of_their_mean_size": 28.6}}}]}